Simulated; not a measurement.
{"material": "Im-3m Nb(100) on P-1 HfZrO₄(001) [baddeleyite (001)]", "family": "metals on semiconductors and insulators", "design": {"substrate": "HfZrO4", "film": "Nb", "fit": 1}, "method": "One abrupt interface between two stoichiometric slabs in vacuum, at 0 K, with the film strained to the substrate. Indices are on the axes of each space group's standard setting. Each crystal was relaxed beforehand in r²SCAN+rVV10 in VASP. The learned potential PET-MAD ranked its faces and endings, and with D3 chose the arrangement, and but for magnetic metals and some other magnets set the film's thinning and inner displacements and each slab's far face, which DFT holds as they are. r²SCAN+rVV10 in our DFT code (PAW, 480 eV, dipole correction) relaxed up to 6 Å on each side of the interface, and the same atoms of each slab alone, for up to three pairs of endings. The values are those of the pair with the highest work of separation less the cost of its two cuts, which is the potential's less what the bare slabs gain in DFT. Band edges are those of the unstrained bulk crystals in HSE06, plus any spin–orbit shift from r²SCAN in VASP, lined up by the atoms' potentials in each slab's middle, and followed to the interface along any field there.", "check_against_measurements": {"summary": "The barriers were compared with published measurements on 249 pairs, whatever face was measured and with a pair's two barriers related by its measured gap, and were 0.45 eV off for electrons and 0.53 for holes (root mean square), with the largest misses on wide gaps. Their differences between two substrates under one metal beat predicting none, though for electrons only narrowly without the gaps of over 5 eV, but those between two metals on one substrate didn't: they were 0.44 eV off against 0.38, though 70% of those measured at 0.2 eV or more had the right sign. The works were compared with those of 62 pairs, mostly from liquid drops on ceramics or glass and then raised by 28% (the median by which the solid metals' calculated surface energies exceed their liquids' measured surface tensions), and were 0.76 J/m² too high on average, most of all on nitrides, SiC and diamond, and their differences were worse than predicting none (1.04 against 0.54 J/m²). The dipole is unchecked. Where two metals' barriers were calculated to differ by 0.65 eV or more, the measured difference was typically a third of that, so a ranking of metals is the calculation's, and may not hold in real contacts. The 25 electron barriers that were calculated at 0.6 eV or less, with 1.5 eV or more for holes, were 0.5 eV too low on average. About a fifth of the library was added after this comparison: most of its magnets, ordered alloys and semimetals, every crystal of over 24 atoms, and those with Pr, Nd or a noble gas. Eleven electron barriers with those metals, seven of them Cr's, were then 0.77 eV off, or 0.43 without Cr on BN, which was 2.2 eV too low. Three more were stopped unfinished.", "properties": {"electron barrier": {"bar": "missed, with an error in a change of substrate of 0.63 eV, against a bar of 0.40 and 1.31 for predicting no change", "least_change_taken_as_resolved": "0.65 eV"}, "hole barrier": {"bar": "missed, with an error in a change of substrate of 0.80 eV, against a bar of 0.40 and 1.71 for predicting no change", "least_change_taken_as_resolved": "0.8 eV"}}, "failed": {"a barrier's change between two metals on one substrate": "an error of 0.44 eV, against a bar of 0.40 and 0.38 for predicting no change", "work of separation": "an error in a change of 1.04 J/m², against a bar of 0.45 and 0.54 for predicting no change"}}, "known_limit": "Against measurements of liquid metals on crystals with a gap, this method's works of separation did worse than predicting no change. They are those of ideal, clean faces, and can be many times the measured ones, above all on diamond, SiC and nitrides.", "warnings": ["HfZrO₄ is a small ordered cell, which stands for a crystal whose mixed atoms are usually disordered. Its gap and band edges may differ from a random one's by a few tenths of an eV.", "Nothing tests how far the two crystals would react in time, or whether this interface could be grown. Other faces, endings or oxygen contents can give very different values."], "caution": "Some of these results are doubtful; see the notes after them.", "substrate": {"formula": "HfZrO4", "space_group": "P-1", "lattice_lengths_A": [5.118, 5.194, 5.295], "face": "(001)", "cells_in_the_ending": 1, "outer_planes_before_relaxing": "O, ZrO at 0.8 Å, HfO at 1.6 Å, O₂ at 2.5 Å (the cut goes through a plane of O₂, and leaves it partly filled, with O)", "on_the_relaxed_bare_face": "each element's outermost atom lies at a depth of 0.0 Å for O, 0.9 Å for Zr and 1.2 Å for Hf", "hse06_gap_eV": 5.37, "r2scan_rvv10_gap_without_spin_orbit_coupling_eV": 4.29, "spin_orbit_coupling_included": true, "bare_ionisation_energy_eV": 8.3, "bare_electron_affinity_eV": 2.93}, "film": {"formula": "Nb", "space_group": "Im-3m", "lattice_lengths_A": [3.294, 3.294, 3.294], "face": "(100)", "cells_in_the_ending": 1, "outer_planes_before_relaxing": "Nb, Nb at 1.6 Å", "note": "The lattice lengths are the unstrained crystal's, and the bare levels the strained film's.", "bare_work_function_eV": 3.69}, "fit": "5 cells of Nb(100) on 2 of HfZrO₄(001), with [012] along [1-10], in 53.2 Å² and 131 atoms; the film is strained by −0.3% and −1.8% in the plane and +1.4% along its normal", "values": {"electron_barrier_eV": 0.96, "hole_barrier_eV": 4.41, "work_of_separation_J_per_m2": 2.24, "shortest_distance_across_A": 2.02, "interface_dipole_eV": -0.2}, "standard_errors": {"work_of_separation_J_per_m2": 0.02, "electron_barrier_eV": 0.02, "hole_barrier_eV": 0.02, "interface_dipole_eV": 0.05}, "definitions": {"electron_barrier_eV": "The substrate's conduction edge less the Fermi level.", "hole_barrier_eV": "The Fermi level less the substrate's valence edge.", "work_of_separation_J_per_m2": "The energy to part the interface into two relaxed slabs, with the film still strained.", "shortest_distance_across_A": "The shortest distance between an atom of the substrate and one of the film.", "interface_dipole_eV": "How far joining raises the film's levels against the substrate's, from where a common vacuum level puts them.", "standard_errors": "Rough allowances for tied endings, a field in a slab, charge in r²SCAN's bands or a semimetal's gap on the k-mesh. They aren't statistical, and leave out the method's own error."}, "search": ["the learned potential PET-MAD, with D3's dispersion, relaxed 32 placings of 2 pairs of endings, and has a work of separation of 2.48 J/m² for this one", "HfZrO₄ ends, before relaxing and in one cell of its face, in O, ZrO at 0.8 Å, HfO at 1.6 Å, O₂ at 2.5 Å (the cut goes through a plane of O₂, and leaves it partly filled, with O)", "HfZrO₄'s indices are on its ordered cell's axes, and its (001) is the (001) face of its parent baddeleyite"], "other_endings": ["in the same DFT with HfZrO₄ ending in O, HfO at 0.8 Å, ZrO at 1.5 Å, O₂ at 2.5 Å (the cut goes through a plane of O₂, and leaves it partly filled, with O), which ranks 0.01 J/m² behind: electron barrier 1.00 eV, hole barrier 4.37 eV, dipole −0.30 eV and work of separation 2.29 J/m², with a bare ionisation energy of 8.36 eV for HfZrO₄ and Nb–O nearest across (its joined cell's furthest atom, of Nb, moved 0.62 Å)", "another pair of endings ties with the first, in this ranking or in the potential's alone, so its values could have come first"], "bonding": "shortest distance across 2.02 Å (Nb–O, the film's atom first); contacts within 1.17 times their covalent radii and 0.7 Å of both atoms' shortest: Nb–O 11.3 per nm² at 2.02–2.28 Å", "structure": {"cell_A": [[-5.106, 5.194, 0.0], [-5.131, -5.194, 0.0], [0.0, 0.0, 46.08]], "symbols": "O O Zr Hf O O O O Hf Zr O O O O Zr Hf O O O O Hf Zr O O O O Zr Hf O O O O Hf Zr O O O O Zr Hf O O O O Hf Zr O O O O Zr Hf O O O O Hf Zr O O O O Zr Hf O O O O Hf Zr O O O O Zr Hf O O O O Hf Zr O O O O Zr Hf O O O O Hf Zr O O Nb Nb Nb Nb Nb Nb Nb Nb Nb Nb Nb Nb Nb Nb Nb Nb Nb Nb Nb Nb Nb Nb Nb Nb Nb Nb Nb Nb Nb Nb Nb Nb Nb Nb Nb", "substrate_atoms": 96, "positions_from_the_learned_potential_A": [[-7.44, -1.47, 7.06], [-5.14, -4.12, 7.4], [-8.68, -0.18, 7.96], [-6.31, -2.71, 8.24], [-4.76, 3.68, 8.72], [-2.76, 1.36, 9.13], [-7.5, -1.19, 9.63], [-5.56, -3.47, 10.17], [-3.85, 2.86, 10.54], [-1.61, 0.26, 10.92], [-5.05, 4.31, 11.29], [-3.2, 1.36, 11.88], [-7.86, -1.33, 12.19], [-0.9, 0.89, 12.88], [-9.41, -0.19, 13.16], [-7.2, -2.78, 13.58], [-5.47, -1.71, 13.86], [-3.63, 1.3, 14.56], [-8.27, -1.25, 14.78], [-6.44, -3.44, 15.48], [-4.7, 2.83, 15.76], [-2.49, 0.24, 16.19], [-5.88, -0.85, 16.46], [-4.07, 1.37, 17.18], [-8.69, -1.33, 17.39], [-1.76, 0.88, 18.1], [-5.15, -0.21, 18.38], [-2.93, 2.4, 18.81], [-6.34, -1.72, 19.08], [-4.5, 1.28, 19.79], [-4.0, 3.93, 20.0], [-2.18, 1.75, 20.71], [-5.58, -2.38, 20.98], [-3.36, 0.23, 21.41], [-6.75, -0.86, 21.69], [-4.92, 1.35, 22.42], [-4.43, 3.86, 22.7], [-2.6, 0.94, 23.33], [-6.02, -0.21, 23.62], [-3.82, 2.39, 24.05], [-7.29, -1.6, 24.52], [-5.37, -3.89, 24.87], [-4.89, 3.89, 25.42], [-2.95, 1.66, 26.01], [-6.31, -2.58, 26.18], [-4.27, 0.29, 26.64], [-7.22, -1.12, 27.41], [-5.22, -3.83, 27.41], [-2.32, -1.47, 7.06], [-5.13, 1.07, 7.4], [-3.56, -0.18, 7.96], [-6.3, 2.48, 8.24], [-4.77, -1.52, 8.72], [-7.87, 1.36, 9.13], [-2.38, -1.19, 9.63], [-5.55, 1.72, 10.17], [-3.86, -2.34, 10.54], [-6.73, 0.26, 10.92], [-5.06, -0.89, 11.29], [-8.32, 1.36, 11.88], [-2.74, -1.33, 12.19], [-6.02, 0.89, 12.88], [-4.29, -0.19, 13.16], [-7.19, 2.41, 13.58], [-5.46, 3.48, 13.86], [-8.75, 1.3, 14.56], [-3.15, -1.25, 14.78], [-6.43, 1.76, 15.48], [-4.72, -2.37, 15.76], [-7.61, 0.24, 16.19], [-5.87, 4.34, 16.46], [-4.09, -3.83, 17.18], [-3.58, -1.33, 17.39], [-6.88, 0.88, 18.1], [-5.14, 4.99, 18.38], [-2.95, -2.79, 18.81], [-6.32, 3.47, 19.08], [-4.51, -3.91, 19.79], [-4.01, -1.26, 20.0], [-7.29, 1.75, 20.71], [-5.57, 2.82, 20.98], [-8.47, 0.23, 21.41], [-1.63, -0.86, 21.69], [-4.93, -3.86, 22.38], [-4.45, -1.34, 22.68], [-7.69, 0.93, 23.29], [-0.92, -0.2, 23.6], [-3.8, -2.85, 24.0], [-2.16, -1.63, 24.42], [-5.35, 1.3, 24.99], [-4.87, -1.28, 25.36], [-8.04, 1.5, 25.87], [-6.58, 2.87, 26.26], [-8.98, -0.07, 26.73], [-2.76, -1.04, 27.2], [-5.75, 1.52, 27.58], [-6.5, 0.15, 39.02], [-7.52, 2.23, 37.52], [-4.46, -3.99, 35.85], [-7.51, 2.24, 34.17], [-4.49, -4.01, 32.51], [-7.47, 2.19, 30.8], [-4.66, -3.91, 29.35], [-5.47, 3.27, 39.02], [-1.38, 0.16, 37.52], [-3.43, -0.88, 35.85], [-1.38, 0.16, 34.17], [-3.39, -0.89, 32.5], [-1.41, 0.14, 30.82], [-3.31, -1.03, 29.21], [-3.43, -0.89, 39.02], [-4.45, 1.2, 37.52], [-6.5, 0.16, 35.85], [-4.45, 1.2, 34.17], [-6.48, 0.16, 32.49], [-4.38, 1.14, 30.86], [-6.35, 0.09, 29.08], [-2.4, 2.23, 39.02], [-8.55, -0.88, 37.52], [-5.46, 3.28, 35.85], [-8.55, -0.88, 34.17], [-5.47, 3.25, 32.52], [-8.57, -0.83, 30.86], [-5.32, 2.92, 29.16], [-4.46, -4.0, 39.02], [-5.48, -1.92, 37.52], [-2.4, 2.24, 35.85], [-5.48, -1.92, 34.17], [-2.42, 2.26, 32.52], [-5.52, -1.92, 30.86], [-7.68, -2.57, 29.12]], "relaxed_positions_A": [[-7.44, -1.47, 7.06], [-5.14, -4.12, 7.4], [-8.68, -0.18, 7.96], [-6.31, -2.71, 8.24], [-4.76, 3.68, 8.72], [-2.76, 1.36, 9.13], [-7.5, -1.19, 9.63], [-5.56, -3.47, 10.17], [-3.85, 2.86, 10.54], [-1.61, 0.26, 10.92], [-5.05, 4.31, 11.29], [-3.2, 1.36, 11.88], [-7.86, -1.33, 12.19], [-0.9, 0.89, 12.88], [-9.41, -0.19, 13.16], [-7.2, -2.78, 13.58], [-5.47, -1.71, 13.86], [-3.63, 1.3, 14.56], [-8.27, -1.25, 14.78], [-6.44, -3.44, 15.48], [-4.7, 2.83, 15.76], [-2.49, 0.24, 16.19], [-5.88, -0.85, 16.46], [-4.07, 1.37, 17.18], [-8.69, -1.33, 17.39], [-1.76, 0.88, 18.1], [-5.15, -0.21, 18.38], [-2.93, 2.4, 18.81], [-6.34, -1.72, 19.08], [-4.5, 1.28, 19.79], [-4.0, 3.93, 20.0], [-2.18, 1.75, 20.71], [-5.58, -2.38, 20.98], [-3.36, 0.23, 21.41], [-6.75, -0.86, 21.69], [-4.92, 1.36, 22.39], [-4.43, 3.86, 22.67], [-2.6, 0.95, 23.3], [-6.03, -0.22, 23.64], [-3.79, 2.4, 24.05], [-7.31, -1.57, 24.53], [-5.4, -3.87, 24.83], [-4.9, 3.9, 25.35], [-2.94, 1.67, 25.98], [-6.29, -2.61, 26.26], [-4.24, 0.27, 26.62], [-7.15, -1.05, 27.38], [-5.15, -3.91, 27.35], [-2.32, -1.47, 7.06], [-5.13, 1.07, 7.4], [-3.56, -0.18, 7.96], [-6.3, 2.48, 8.24], [-4.77, -1.52, 8.72], [-7.87, 1.36, 9.13], [-2.38, -1.19, 9.63], [-5.55, 1.72, 10.17], [-3.86, -2.34, 10.54], [-6.73, 0.26, 10.92], [-5.06, -0.89, 11.29], [-8.32, 1.36, 11.88], [-2.74, -1.33, 12.19], [-6.02, 0.89, 12.88], [-4.29, -0.19, 13.16], [-7.19, 2.41, 13.58], [-5.46, 3.48, 13.86], [-8.75, 1.3, 14.56], [-3.15, -1.25, 14.78], [-6.43, 1.76, 15.48], [-4.72, -2.37, 15.76], [-7.61, 0.24, 16.19], [-5.87, 4.34, 16.46], [-4.09, -3.83, 17.18], [-3.58, -1.33, 17.39], [-6.88, 0.88, 18.1], [-5.14, 4.99, 18.38], [-2.95, -2.79, 18.81], [-6.32, 3.47, 19.08], [-4.51, -3.91, 19.79], [-4.01, -1.26, 20.0], [-7.29, 1.75, 20.71], [-5.57, 2.82, 20.98], [-8.47, 0.23, 21.41], [-1.63, -0.86, 21.69], [-4.92, -3.85, 22.35], [-4.46, -1.34, 22.67], [-7.69, 0.94, 23.26], [-0.91, -0.2, 23.61], [-3.8, -2.85, 24.03], [-2.17, -1.61, 24.4], [-5.33, 1.29, 24.96], [-4.87, -1.3, 25.37], [-8.03, 1.5, 25.85], [-6.56, 2.86, 26.25], [-8.94, -0.17, 26.7], [-2.73, -1.05, 27.21], [-5.69, 1.53, 27.54], [-6.49, 0.24, 39.01], [-7.51, 2.32, 37.51], [-4.45, -3.9, 35.84], [-7.51, 2.33, 34.16], [-4.46, -3.95, 32.5], [-7.45, 2.22, 30.83], [-4.66, -3.8, 29.31], [-5.46, 3.36, 39.01], [-1.37, 0.25, 37.51], [-3.42, -0.79, 35.84], [-1.37, 0.25, 34.16], [-3.37, -0.82, 32.53], [-1.39, 0.17, 30.87], [-3.33, -1.07, 29.22], [-3.42, -0.8, 39.01], [-4.44, 1.29, 37.51], [-6.49, 0.25, 35.84], [-4.44, 1.29, 34.16], [-6.45, 0.22, 32.45], [-4.32, 1.21, 30.86], [-6.23, 0.15, 29.09], [-2.39, 2.32, 39.01], [-8.54, -0.79, 37.51], [-5.46, 3.37, 35.84], [-8.54, -0.79, 34.16], [-5.44, 3.3, 32.53], [-8.55, -0.74, 30.84], [-5.28, 2.99, 29.15], [-4.45, -3.91, 39.01], [-5.47, -1.83, 37.51], [-2.39, 2.33, 35.84], [-5.47, -1.83, 34.16], [-2.39, 2.32, 32.5], [-5.48, -1.86, 30.91], [-7.66, -2.38, 29.14]], "largest_force_eV_per_A": 0.065}, "notes_on_the_results": {"warnings": ["HfZrO₄'s bare levels, and so the dipole, are those of its partly filled plane, and may be far from a real surface's. So may the line-up, where the crystals hardly bond."]}, "run_times": ["structure search with the learned potential PET-MAD and D3 (131 atoms): 221 s on 16 vCPUs (AMD EPYC).", "r²SCAN+rVV10 potentials and edges of a bulk crystal in our DFT code (12 atoms): 6 s on 16 vCPUs (AMD EPYC).", "HSE06 band edges of a bulk crystal in our DFT code (12 atoms): 9 s on 16 vCPUs (AMD EPYC).", "r²SCAN+rVV10 relaxation of a slab in our DFT code, 5 runs (35 to 131 atoms): 25 to 360 s each on 16 vCPUs (AMD EPYC, Intel Xeon).", "r²SCAN+rVV10 single point of a slab in our DFT code, 2 runs (131 atoms): 233 to 354 s each on 60 vCPUs (AMD EPYC).", "r²SCAN+rVV10 single point of a slab in our DFT code, 3 runs (35 to 96 atoms): 47 to 361 s each on 16 vCPUs (AMD EPYC, Intel Xeon)."]}